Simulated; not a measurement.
{"formula": "Ti4GeAs7", "space_group": "Pm", "property": "plasma frequency and Fermi velocity", "method": {"name": "r²SCAN", "program": "The DFT code and BoltzTraP2 26.3.1", "known_error": "In our tests on 28 metals, its plasma frequencies missed the measured ones by 13% in the median and were mostly too high, most of all in the magnets Fe and FeSn, at 1.7 and 2.6 times the measured."}, "notes": ["BoltzTraP2 interpolated the bands from 750 irreducible k-points. The sums over the Fermi surface are at 300 K, without spin–orbit coupling. The plasma frequency is Drude's, unscreened. All electrons are taken to have one mean free path λ, which isn't calculated. Correlations that make electrons heavier are left out."], "values": {"plasma_frequency_eV": 2.48, "rms_fermi_velocity_1e5_m_per_s": 3.94, "resistivity_times_mean_free_path_1e-16_ohm_m2": 33.2, "lowest_plasma_frequency_eV": 0.99, "highest_plasma_frequency_eV": 3.23, "resistivity_times_mean_free_path_along_best_axis_1e-16_ohm_m2": 20.2, "resistivity_times_mean_free_path_along_worst_axis_1e-16_ohm_m2": 156}, "structure": {"cell": {"a": 6.533, "b": 3.55, "c": 8.671, "beta": 89.98}, "sites": [["Ti", "1a", 0, 0, 0], ["Ti", "1a", 0.498, 0, 0.1788], ["Ti", "1b", 0.0251, 0.5, 0.5045], ["Ti", "1b", 0.5263, 0.5, 0.6732], ["Ge", "1a", 0.3957, 0, 0.8846], ["As", "1a", 0.3377, 0, 0.4869], ["As", "1a", 0.8384, 0, 0.6934], ["As", "1a", 0.892, 0, 0.2955], ["As", "1b", 0.1437, 0.5, 0.7979], ["As", "1b", 0.1861, 0.5, 0.1899], ["As", "1b", 0.635, 0.5, 0.383], ["As", "1b", 0.6769, 0.5, 0.9845]], "relaxed_in": "r²SCAN", "starting_structure": "a guess, made by putting other elements into a known structure and scaling its cell"}, "ground_state": {"method": "r²SCAN", "program": "dft", "energy_above_hull_meV_per_atom": 49, "magnetic_order": "none"}, "notes_on_the_results": {"notes": ["The plasma frequency is 3.23 eV along b, 2.65 along a and 0.99 along c, with a root mean square of 2.48. On their own k-mesh, these sums have 0.25 states per eV and atom at the Fermi level.", "The resistivity times λ is 20.2 × 10⁻¹⁶ Ω m² along b, 29.1 along a and 156 along c, with a harmonic mean of 33.2."]}, "run_times": {"this_property": ["r²SCAN single point with band energies, 5 runs (12 atoms, 216 k-points): from 18 s (bands at 105 k-points) to 50 s (bands at 750 k-points) on 16 vCPUs, summing to 3.0 min.", "BoltzTraP2, band interpolation and Boltzmann transport, 3 runs (12 atoms): from 3 s (6 bands, 105 irreducible k-points) to 4 s (7 bands, 750 irreducible k-points) on 4 vCPUs (Intel Xeon), summing to 10 s.", "Together these used 48 vCPU-minutes."]}}